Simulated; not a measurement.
{"series": "Thermal ALD on NiSi(010) from Ni(CH2CHCH2)Cp", "what_changes": "the co-reactant", "about": "These values are gathered from the members' own records, and the series may have further members that aren't given here. A pair of members is compared in the methods that have both. The methods disagree on it if two put it in opposite orders, each by more than any stated margin, and it's otherwise too close to tell if one is within that margin. Signs are counted likewise. A percentage is null where the mean size is within the margin. Agreement between methods doesn't show that they're right.", "quantities": [{"quantity": "the lowest temperature at which the film grows, limited or not, in K", "methods_and_checks": ["Our own mean-field simulations of thermal ALD on one face of the film, every 25 °C from 50 to 650 °C, with rate constants from plane-wave DFT: rev-vdW-DF2's structures and vibrations, and each functional's single points. Doses are 10 Pa of the precursor for 2 s and 100 Pa of each co-reactant for 10 s. optB88-vdW is close kin to rev-vdW-DF2, and RPBE has no dispersion, which can give a molecule a false barrier to landing. The model has only the film's own surface and buries free carbon only where a quantity says so, so it can miss the decomposition that ends a real window. It assumes that by-products never return, so that an uphill cycle can run, that a dose of Si or B limits itself, and that just one layer of a compound film can react in a cycle, and mixes freely. It also assumes that H and a co-reactant's own species don't crowd the precursor's, though in DFT's layers they do. Many windows rest on that, so a note gives rev-vdW-DF2's value with shared crowding where it differs. Each cycle has its own list of steps, whose choice can change a carbon-bearing precursor's growth hundreds of times, and decide whether there is any. A full layer can jam, since a step's products need their whole size in it, which can give a false lack of growth. Growth can be very sensitive to those sizes: making one residue 7% smaller cut one cycle's a hundredfold, and giving fragments that differ only in H their own sizes, in place of one, moved some onsets by over 200 K, in several functionals alike. Growth counts as the film's where it's near its composition, the precursor doesn't go on depositing with its residues, and no one foreign solid stays favoured, with over one atom a nm² of its foreign elements on the face, through all the doses (in unlimited growth, the precursor's) of the last cycle, or of most of the last ones where they swing. One usually is after some dose, so a real film may be impure. Growth doesn't count as self-limited where a longer dose of the precursor, or of a co-reactant with Al or Zn, was found to raise the deposit steeply, to several layers. All four functionals put every checked deposition from a halide, a carbonyl or RuO4 too far uphill, by about half of its enthalpy's mean size, so a lack of growth, or etching, may be false even where they agree. This model missed our pass mark against published processes (70% of each outcome right, and temperatures within 50 K, better than guessing their median and 75% in order). So did an earlier version, whose cases guided its changes. It ran at its own doses, on flat faces, and is fitted to no case, but wasn't built blind to any. Growth counted, self-limited or not, at any temperature that the paper tried, unless one foreign solid stayed favoured. The figures are rev-vdW-DF2's. Its new cases are too few for a pass. Of 6 processes that grew the metal, it grew it in 3, but all of those are just old cases with one more dose. In 6 that grew an oxide or a nitride, it grew no metal, but nothing else either. For 7 precursors, its temperatures of decomposition were a mean 219 K from the published ones (42% of the absolute temperature; +162 K with its sign), or 120 K (23%; +40 K) if their carbon can become graphite, against 85 K for guessing their median. Many of the published ones are only upper bounds, and one is disputed. On the old cases, which are no test of the changes, it grew the metal in 19 of the 24 that did (RPBE in 4, and rev-vdW-DF2 in 2 if every adsorbate crowds every other), and wrongly in 3 of the 11 that didn't. It was off by 78 K (16%; +58 K) in 18 lowest reported temperatures of growth, against 47 K for guessing, and by 267 K (50%; +255 K) in 8 of decomposition, or 126 K (24%; +37 K) with graphite, against 86 K. Temperatures outside 50 to 650 °C count as those ends, and without graphite 9 of the 15 precursors didn't decompose below 650 °C. Most of the processes that grew the metal burn the ligands of Ru, Rh or Ir, and none confirms the model's growth from a chloride, or of a silicide or an aluminide. The model also missed our pass mark on published processes for Co, Cu, Ni, Pt, W and four nitrides, with no silicide or aluminide among them. They were listed beforehand, but the model was then changed after runs on closely related cycles, and a few weren't calculated. In rev-vdW-DF2 it grew the metal in 13 of 15 that did (7 if every adsorbate crowds every other, and 4 in RPBE), though two of those were only a Cu precursor's own decomposition. The count stayed at 13 until more of nitrogen's steps were added, which made it 14, but that came after these results had been seen, so the gain is no test. It grew the metal in just 2 of 12 more that had been set aside as poorer tests. It grew a conducting nitride in 2 of 10 that did, and only from 450 °C. Of 28 that gave an oxide, another nitride or nothing, it wrongly grew the conductor in 11 (4 with that crowding), and nothing in 14. With O₂ or O₃ as the only co-reactant, all 12 processes of Co, Cu, Ni and W really gave oxides, but it gave the metal in 7. It was off by a mean 122 K (23% of the absolute temperature; +89 K with its sign) in 11 lowest reported temperatures of growth, most of all on the nitrides, against 79 K for guessing their median. In 11 temperatures of decomposition, many only bounds and none on Cu or Ni, it was off by 264 K (51%; +264 K), or 135 K (26%; +84 K) with graphite, against 66 K. Those figures count as 650 °C the 2 that didn't grow below that, and the 7 that didn't decompose (1 with graphite)."], "members": [{"member": "Si2Cl6 and then H2", "note": "None up to 923 K in rev-vdW-DF2, r²SCAN+rVV10, optB88-vdW and RPBE. Any metal from the precursor by itself grows at this compound face's rates, though it would soon cover the face, so such growth may be false. As the precursor lands, a ligand already lets go of much of its hold on the metal, so its binding includes that, and its first barriers aren't those of the whole molecule. Whether a search finds such a form is partly chance, and can make similar precursors' binding differ by over 2 eV. The precursor's carbon has no sink in the model's main runs, so any that stays shuts the face, and limits the growth by assumption. A lack of deposition by the precursor alone, or a window's upper end, is therefore no sign that it's stable. In the other limit, if its carbon can also become graphite with no barrier, which may be too easy, the precursor alone first goes on depositing at 175 °C in rev-vdW-DF2. Only bare C atoms and chains become graphite, so any other fragments can jam the face, and delay that by over 100 K. Growth counts as self-limited at 500 to 575 °C in r²SCAN+rVV10; 500 °C in optB88-vdW, though it's unlimited at a lower temperature. Only thresholds tell the two apart, so it may still rise in step with the dose. Growth counts as self-limited at 350 °C in optB88-vdW, but may not be saturated, since at up to 100 K less the deposit rises steeply with a longer dose. Near or below the simulated amounts of Ni*, DFT's layers rebuild the face or react, so their saturation is unsure, and a real face may go on reacting."}, {"member": "Si2H6", "note": "None up to 923 K in rev-vdW-DF2 and r²SCAN+rVV10. Perhaps lower in optB88-vdW and RPBE. At 50 °C in optB88-vdW; 50 °C in RPBE the deposit's ratio of Si to Ni is over an eighth off 1, so some or all of it is another silicide or the metal, though it counts as NiSi. Any metal from the precursor by itself grows at this compound face's rates, though it would soon cover the face, so such growth may be false. As the precursor lands, a ligand already lets go of much of its hold on the metal, so its binding includes that, and its first barriers aren't those of the whole molecule. Whether a search finds such a form is partly chance, and can make similar precursors' binding differ by over 2 eV. The precursor's carbon has no sink in the model's main runs, so any that stays shuts the face, and limits the growth by assumption. A lack of deposition by the precursor alone, or a window's upper end, is therefore no sign that it's stable. In the other limit, if its carbon can also become graphite with no barrier, which may be too easy, the precursor alone first goes on depositing at 175 °C in rev-vdW-DF2. Only bare C atoms and chains become graphite, so any other fragments can jam the face, and delay that by over 100 K. Growth counts as self-limited at 450 to 475 °C in RPBE, though it's unlimited at a lower temperature. Only thresholds tell the two apart, so it may still rise in step with the dose. At 75 °C in rev-vdW-DF2; 125 °C in r²SCAN+rVV10; 75 °C in optB88-vdW the cycles don't settle, but swing, and their mean is given. Such swings need the model's uniform layer, and may not be real. Near or below the simulated amounts of Ni*, DFT's layers rebuild the face or react, so their saturation is unsure, and a real face may go on reacting.", "optB88-vdW": 323.0, "RPBE": 323.0}, {"member": "Si3H8", "note": "None up to 923 K in rev-vdW-DF2, r²SCAN+rVV10 and optB88-vdW. Perhaps lower in RPBE. With shared crowding, 323 K. The cycles already deposit from 323 K in rev-vdW-DF2 (solid SiC), 373 K in r²SCAN+rVV10 (solid SiC) and 348 K in optB88-vdW (solid SiC), and only the favouring of that solid keeps this from counting. How much of it would form wasn't calculated. At 50 °C in RPBE the deposit's ratio of Si to Ni is over an eighth off 1, so some or all of it is another silicide or the metal, though it counts as NiSi. Any metal from the precursor by itself grows at this compound face's rates, though it would soon cover the face, so such growth may be false. As the precursor lands, a ligand already lets go of much of its hold on the metal, so its binding includes that, and its first barriers aren't those of the whole molecule. Whether a search finds such a form is partly chance, and can make similar precursors' binding differ by over 2 eV. The precursor's carbon has no sink in the model's main runs, so any that stays shuts the face, and limits the growth by assumption. A lack of deposition by the precursor alone, or a window's upper end, is therefore no sign that it's stable. In the other limit, if its carbon can also become graphite with no barrier, which may be too easy, the precursor alone first goes on depositing at 175 °C in rev-vdW-DF2. Only bare C atoms and chains become graphite, so any other fragments can jam the face, and delay that by over 100 K. Growth counts as self-limited at 450 to 475 °C in RPBE, though it's unlimited at a lower temperature. Only thresholds tell the two apart, so it may still rise in step with the dose. At 50 and 100 °C in rev-vdW-DF2; 75 °C in optB88-vdW the cycles don't settle, but swing, and their mean is given. Such swings need the model's uniform layer, and may not be real. Near or below the simulated amounts of Ni* and CH2CHCH2*, DFT's layers rebuild the face or react, so their saturation is unsure, and a real face may go on reacting.", "RPBE": 323.0}, {"member": "SiCl4 and then H2", "note": "None up to 923 K in rev-vdW-DF2, r²SCAN+rVV10, optB88-vdW and RPBE. Any metal from the precursor by itself grows at this compound face's rates, though it would soon cover the face, so such growth may be false. As the precursor lands, a ligand already lets go of much of its hold on the metal, so its binding includes that, and its first barriers aren't those of the whole molecule. Whether a search finds such a form is partly chance, and can make similar precursors' binding differ by over 2 eV. The precursor's carbon has no sink in the model's main runs, so any that stays shuts the face, and limits the growth by assumption. A lack of deposition by the precursor alone, or a window's upper end, is therefore no sign that it's stable. In the other limit, if its carbon can also become graphite with no barrier, which may be too easy, the precursor alone first goes on depositing at 175 °C in rev-vdW-DF2. Only bare C atoms and chains become graphite, so any other fragments can jam the face, and delay that by over 100 K. Growth counts as self-limited at 500 to 575 °C in r²SCAN+rVV10; 500 °C in optB88-vdW, though it's unlimited at a lower temperature. Only thresholds tell the two apart, so it may still rise in step with the dose. Growth counts as self-limited at 350 °C in optB88-vdW, but may not be saturated, since at up to 100 K less the deposit rises steeply with a longer dose. Near or below the simulated amounts of Ni*, DFT's layers rebuild the face or react, so their saturation is unsure, and a real face may go on reacting."}, {"member": "SiH2Cl2", "note": "None up to 923 K in rev-vdW-DF2, r²SCAN+rVV10 and optB88-vdW. The cycles already deposit from 423 K in rev-vdW-DF2 (solid C) and 373 K in optB88-vdW (solid C), and only the favouring of that solid keeps this from counting. How much of it would form wasn't calculated. Any metal from the precursor by itself grows at this compound face's rates, though it would soon cover the face, so such growth may be false. As the precursor lands, a ligand already lets go of much of its hold on the metal, so its binding includes that, and its first barriers aren't those of the whole molecule. Whether a search finds such a form is partly chance, and can make similar precursors' binding differ by over 2 eV. The precursor's carbon has no sink in the model's main runs, so any that stays shuts the face, and limits the growth by assumption. A lack of deposition by the precursor alone, or a window's upper end, is therefore no sign that it's stable. In the other limit, if its carbon can also become graphite with no barrier, which may be too easy, the precursor alone first goes on depositing at 175 °C in rev-vdW-DF2. Only bare C atoms and chains become graphite, so any other fragments can jam the face, and delay that by over 100 K. Growth counts as self-limited at 300 to 325 and 425 to 475 °C in RPBE, though it's unlimited at a lower temperature. Only thresholds tell the two apart, so it may still rise in step with the dose. At 50 °C in rev-vdW-DF2, where no growth is given, Ni starts to deposit within 200 more cycles, though perhaps not as the pure film. A functional was run so long at one temperature at most, so growth may start late at others too. In rev-vdW-DF2 at 375 to 400 °C a dose converts or removes nearly all of the main solid in the one layer within reach, so with a deeper reach it might go on. Near or below the simulated amounts of Ni*, DFT's layers rebuild the face or react, so their saturation is unsure, and a real face may go on reacting."}, {"member": "SiH2I2", "note": "None up to 923 K in rev-vdW-DF2, r²SCAN+rVV10 and optB88-vdW. The cycles already deposit from 473 K in optB88-vdW (solid C) and 523 K in RPBE (solid C), and only the favouring of that solid keeps this from counting. How much of it would form wasn't calculated. Any metal from the precursor by itself grows at this compound face's rates, though it would soon cover the face, so such growth may be false. As the precursor lands, a ligand already lets go of much of its hold on the metal, so its binding includes that, and its first barriers aren't those of the whole molecule. Whether a search finds such a form is partly chance, and can make similar precursors' binding differ by over 2 eV. The precursor's carbon has no sink in the model's main runs, so any that stays shuts the face, and limits the growth by assumption. A lack of deposition by the precursor alone, or a window's upper end, is therefore no sign that it's stable. In the other limit, if its carbon can also become graphite with no barrier, which may be too easy, the precursor alone first goes on depositing at 175 °C in rev-vdW-DF2. Only bare C atoms and chains become graphite, so any other fragments can jam the face, and delay that by over 100 K. Growth counts as self-limited at 450 to 475 °C in RPBE, though it's unlimited at a lower temperature. Only thresholds tell the two apart, so it may still rise in step with the dose. In rev-vdW-DF2 at 375 to 400 °C a dose converts or removes nearly all of the main solid in the one layer within reach, so with a deeper reach it might go on. Near or below the simulated amounts of Ni*, DFT's layers rebuild the face or react, so their saturation is unsure, and a real face may go on reacting."}, {"member": "SiH3CH3", "note": "None up to 923 K in rev-vdW-DF2, r²SCAN+rVV10, optB88-vdW and RPBE. The cycles already deposit from 448 K in RPBE (solid C), and only the favouring of that solid keeps this from counting. How much of it would form wasn't calculated. Any metal from the precursor by itself grows at this compound face's rates, though it would soon cover the face, so such growth may be false. As the precursor lands, a ligand already lets go of much of its hold on the metal, so its binding includes that, and its first barriers aren't those of the whole molecule. Whether a search finds such a form is partly chance, and can make similar precursors' binding differ by over 2 eV. The precursor's carbon has no sink in the model's main runs, so any that stays shuts the face, and limits the growth by assumption. A lack of deposition by the precursor alone, or a window's upper end, is therefore no sign that it's stable. In the other limit, if its carbon can also become graphite with no barrier, which may be too easy, the precursor alone first goes on depositing at 175 °C in rev-vdW-DF2. Only bare C atoms and chains become graphite, so any other fragments can jam the face, and delay that by over 100 K. Growth counts as self-limited at 450 to 475 °C in optB88-vdW; 475 °C in RPBE, though it's unlimited at a lower temperature. Only thresholds tell the two apart, so it may still rise in step with the dose. Near or below the simulated amounts of Ni*, DFT's layers rebuild the face or react, so their saturation is unsure, and a real face may go on reacting."}, {"member": "SiH3Cl", "note": "None up to 923 K in rev-vdW-DF2 and RPBE. Perhaps lower in optB88-vdW. With shared crowding, 323 K. The cycles already deposit from 323 K in rev-vdW-DF2 (solid SiC) and 448 K in RPBE (solid C), and only the favouring of that solid keeps this from counting. How much of it would form wasn't calculated. At 75 °C in r²SCAN+rVV10 the deposit's ratio of Si to Ni is over an eighth off 1, so some or all of it is another silicide or the metal, though it counts as NiSi. Any metal from the precursor by itself grows at this compound face's rates, though it would soon cover the face, so such growth may be false. As the precursor lands, a ligand already lets go of much of its hold on the metal, so its binding includes that, and its first barriers aren't those of the whole molecule. Whether a search finds such a form is partly chance, and can make similar precursors' binding differ by over 2 eV. The precursor's carbon has no sink in the model's main runs, so any that stays shuts the face, and limits the growth by assumption. A lack of deposition by the precursor alone, or a window's upper end, is therefore no sign that it's stable. In the other limit, if its carbon can also become graphite with no barrier, which may be too easy, the precursor alone first goes on depositing at 175 °C in rev-vdW-DF2. Only bare C atoms and chains become graphite, so any other fragments can jam the face, and delay that by over 100 K. Growth counts as self-limited at 475 °C in RPBE, though it's unlimited at a lower temperature. Only thresholds tell the two apart, so it may still rise in step with the dose. At 50 °C in optB88-vdW the cycles don't settle, but swing, and their mean is given. Such swings need the model's uniform layer, and may not be real. In rev-vdW-DF2 at 75 °C a dose converts or removes nearly all of the main solid in the one layer within reach, so with a deeper reach it might go on. Near or below the simulated amounts of Ni*, DFT's layers rebuild the face or react, so their saturation is unsure, and a real face may go on reacting.", "r²SCAN+rVV10": 348.0, "optB88-vdW": 323.0}, {"member": "SiH3N(CH3)2", "note": "None up to 923 K in rev-vdW-DF2, r²SCAN+rVV10 and optB88-vdW. The cycles already deposit from 323 K in optB88-vdW (solid Si3N4), and only the favouring of that solid keeps this from counting. How much of it would form wasn't calculated. Any metal from the precursor by itself grows at this compound face's rates, though it would soon cover the face, so such growth may be false. As the precursor lands, a ligand already lets go of much of its hold on the metal, so its binding includes that, and its first barriers aren't those of the whole molecule. Whether a search finds such a form is partly chance, and can make similar precursors' binding differ by over 2 eV. The precursor's carbon has no sink in the model's main runs, so any that stays shuts the face, and limits the growth by assumption. A lack of deposition by the precursor alone, or a window's upper end, is therefore no sign that it's stable. In the other limit, if its carbon can also become graphite with no barrier, which may be too easy, the precursor alone first goes on depositing at 175 °C in rev-vdW-DF2. Only bare C atoms and chains become graphite, so any other fragments can jam the face, and delay that by over 100 K. Growth counts as self-limited at 450 to 475 °C in RPBE, though it's unlimited at a lower temperature. Only thresholds tell the two apart, so it may still rise in step with the dose. At 125 °C in r²SCAN+rVV10 the cycles don't settle, but swing, and their mean is given. Such swings need the model's uniform layer, and may not be real. Near or below the simulated amounts of Ni*, DFT's layers rebuild the face or react, so their saturation is unsure, and a real face may go on reacting.", "RPBE": 348.0}, {"member": "SiH4", "note": "None up to 923 K in rev-vdW-DF2, r²SCAN+rVV10 and RPBE. Perhaps lower in optB88-vdW. With shared crowding, 323 K. The cycles already deposit from 348 K in RPBE (solid SiC), and only the favouring of that solid keeps this from counting. How much of it would form wasn't calculated. Any metal from the precursor by itself grows at this compound face's rates, though it would soon cover the face, so such growth may be false. As the precursor lands, a ligand already lets go of much of its hold on the metal, so its binding includes that, and its first barriers aren't those of the whole molecule. Whether a search finds such a form is partly chance, and can make similar precursors' binding differ by over 2 eV. The precursor's carbon has no sink in the model's main runs, so any that stays shuts the face, and limits the growth by assumption. A lack of deposition by the precursor alone, or a window's upper end, is therefore no sign that it's stable. In the other limit, if its carbon can also become graphite with no barrier, which may be too easy, the precursor alone first goes on depositing at 175 °C in rev-vdW-DF2. Only bare C atoms and chains become graphite, so any other fragments can jam the face, and delay that by over 100 K. Growth counts as self-limited at 475 °C in RPBE, though it's unlimited at a lower temperature. Only thresholds tell the two apart, so it may still rise in step with the dose. Near or below the simulated amounts of Ni*, DFT's layers rebuild the face or react, so their saturation is unsure, and a real face may go on reacting.", "optB88-vdW": 323.0}, {"member": "SiH4 and then H2", "note": "None up to 923 K in rev-vdW-DF2, r²SCAN+rVV10 and RPBE. Perhaps lower in optB88-vdW. With shared crowding, 323 K. The cycles already deposit from 348 K in RPBE (solid SiC), and only the favouring of that solid keeps this from counting. How much of it would form wasn't calculated. Any metal from the precursor by itself grows at this compound face's rates, though it would soon cover the face, so such growth may be false. As the precursor lands, a ligand already lets go of much of its hold on the metal, so its binding includes that, and its first barriers aren't those of the whole molecule. Whether a search finds such a form is partly chance, and can make similar precursors' binding differ by over 2 eV. The precursor's carbon has no sink in the model's main runs, so any that stays shuts the face, and limits the growth by assumption. A lack of deposition by the precursor alone, or a window's upper end, is therefore no sign that it's stable. In the other limit, if its carbon can also become graphite with no barrier, which may be too easy, the precursor alone first goes on depositing at 175 °C in rev-vdW-DF2. Only bare C atoms and chains become graphite, so any other fragments can jam the face, and delay that by over 100 K. Growth counts as self-limited at 550 to 575 °C in r²SCAN+rVV10; 475 °C in RPBE, though it's unlimited at a lower temperature. Only thresholds tell the two apart, so it may still rise in step with the dose. At 225 °C in optB88-vdW the cycles don't settle, but swing, and their mean is given. Such swings need the model's uniform layer, and may not be real. In rev-vdW-DF2 at 350 to 400 °C a dose converts or removes nearly all of the main solid in the one layer within reach, so with a deeper reach it might go on. Near or below the simulated amounts of Ni*, DFT's layers rebuild the face or react, so their saturation is unsure, and a real face may go on reacting.", "optB88-vdW": 323.0}, {"member": "SiHCl3 and then H2", "note": "None up to 923 K in rev-vdW-DF2, r²SCAN+rVV10, optB88-vdW and RPBE. Any metal from the precursor by itself grows at this compound face's rates, though it would soon cover the face, so such growth may be false. As the precursor lands, a ligand already lets go of much of its hold on the metal, so its binding includes that, and its first barriers aren't those of the whole molecule. Whether a search finds such a form is partly chance, and can make similar precursors' binding differ by over 2 eV. The precursor's carbon has no sink in the model's main runs, so any that stays shuts the face, and limits the growth by assumption. A lack of deposition by the precursor alone, or a window's upper end, is therefore no sign that it's stable. In the other limit, if its carbon can also become graphite with no barrier, which may be too easy, the precursor alone first goes on depositing at 175 °C in rev-vdW-DF2. Only bare C atoms and chains become graphite, so any other fragments can jam the face, and delay that by over 100 K. NiCl2 leaves as fast as its vapour pressure in the model allows at 425 °C in r²SCAN+rVV10. That rate is an upper bound, and the pressure can be several powers of ten off, so any etching, onset or end of growth there is unsure. Growth counts as self-limited at 500 °C in rev-vdW-DF2; 500 °C in optB88-vdW, though it's unlimited at a lower temperature. Only thresholds tell the two apart, so it may still rise in step with the dose. Growth counts as self-limited at 350 °C in optB88-vdW, but may not be saturated, since at up to 100 K less the deposit rises steeply with a longer dose. Near or below the simulated amounts of Ni*, DFT's layers rebuild the face or react, so their saturation is unsure, and a real face may go on reacting."}]}, {"quantity": "the width of the film's window of self-limited growth up to 400 °C, in K (25 for each temperature in it)", "methods_and_checks": ["Our own mean-field simulations of thermal ALD on one face of the film, every 25 °C from 50 to 650 °C, with rate constants from plane-wave DFT: rev-vdW-DF2's structures and vibrations, and each functional's single points. Doses are 10 Pa of the precursor for 2 s and 100 Pa of each co-reactant for 10 s. optB88-vdW is close kin to rev-vdW-DF2, and RPBE has no dispersion, which can give a molecule a false barrier to landing. The model has only the film's own surface and buries free carbon only where a quantity says so, so it can miss the decomposition that ends a real window. It assumes that by-products never return, so that an uphill cycle can run, that a dose of Si or B limits itself, and that just one layer of a compound film can react in a cycle, and mixes freely. It also assumes that H and a co-reactant's own species don't crowd the precursor's, though in DFT's layers they do. Many windows rest on that, so a note gives rev-vdW-DF2's value with shared crowding where it differs. Each cycle has its own list of steps, whose choice can change a carbon-bearing precursor's growth hundreds of times, and decide whether there is any. A full layer can jam, since a step's products need their whole size in it, which can give a false lack of growth. Growth can be very sensitive to those sizes: making one residue 7% smaller cut one cycle's a hundredfold, and giving fragments that differ only in H their own sizes, in place of one, moved some onsets by over 200 K, in several functionals alike. Growth counts as the film's where it's near its composition, the precursor doesn't go on depositing with its residues, and no one foreign solid stays favoured, with over one atom a nm² of its foreign elements on the face, through all the doses (in unlimited growth, the precursor's) of the last cycle, or of most of the last ones where they swing. One usually is after some dose, so a real film may be impure. Growth doesn't count as self-limited where a longer dose of the precursor, or of a co-reactant with Al or Zn, was found to raise the deposit steeply, to several layers. All four functionals put every checked deposition from a halide, a carbonyl or RuO4 too far uphill, by about half of its enthalpy's mean size, so a lack of growth, or etching, may be false even where they agree. This model missed our pass mark against published processes (70% of each outcome right, and temperatures within 50 K, better than guessing their median and 75% in order). So did an earlier version, whose cases guided its changes. It ran at its own doses, on flat faces, and is fitted to no case, but wasn't built blind to any. Growth counted, self-limited or not, at any temperature that the paper tried, unless one foreign solid stayed favoured. The figures are rev-vdW-DF2's. Its new cases are too few for a pass. Of 6 processes that grew the metal, it grew it in 3, but all of those are just old cases with one more dose. In 6 that grew an oxide or a nitride, it grew no metal, but nothing else either. For 7 precursors, its temperatures of decomposition were a mean 219 K from the published ones (42% of the absolute temperature; +162 K with its sign), or 120 K (23%; +40 K) if their carbon can become graphite, against 85 K for guessing their median. Many of the published ones are only upper bounds, and one is disputed. On the old cases, which are no test of the changes, it grew the metal in 19 of the 24 that did (RPBE in 4, and rev-vdW-DF2 in 2 if every adsorbate crowds every other), and wrongly in 3 of the 11 that didn't. It was off by 78 K (16%; +58 K) in 18 lowest reported temperatures of growth, against 47 K for guessing, and by 267 K (50%; +255 K) in 8 of decomposition, or 126 K (24%; +37 K) with graphite, against 86 K. Temperatures outside 50 to 650 °C count as those ends, and without graphite 9 of the 15 precursors didn't decompose below 650 °C. Most of the processes that grew the metal burn the ligands of Ru, Rh or Ir, and none confirms the model's growth from a chloride, or of a silicide or an aluminide. The model also missed our pass mark on published processes for Co, Cu, Ni, Pt, W and four nitrides, with no silicide or aluminide among them. They were listed beforehand, but the model was then changed after runs on closely related cycles, and a few weren't calculated. In rev-vdW-DF2 it grew the metal in 13 of 15 that did (7 if every adsorbate crowds every other, and 4 in RPBE), though two of those were only a Cu precursor's own decomposition. The count stayed at 13 until more of nitrogen's steps were added, which made it 14, but that came after these results had been seen, so the gain is no test. It grew the metal in just 2 of 12 more that had been set aside as poorer tests. It grew a conducting nitride in 2 of 10 that did, and only from 450 °C. Of 28 that gave an oxide, another nitride or nothing, it wrongly grew the conductor in 11 (4 with that crowding), and nothing in 14. With O₂ or O₃ as the only co-reactant, all 12 processes of Co, Cu, Ni and W really gave oxides, but it gave the metal in 7. It was off by a mean 122 K (23% of the absolute temperature; +89 K with its sign) in 11 lowest reported temperatures of growth, most of all on the nitrides, against 79 K for guessing their median. In 11 temperatures of decomposition, many only bounds and none on Cu or Ni, it was off by 264 K (51%; +264 K), or 135 K (26%; +84 K) with graphite, against 66 K. Those figures count as 650 °C the 2 that didn't grow below that, and the 7 that didn't decompose (1 with graphite)."], "members": [{"member": "Si2Cl6 and then H2", "note": "Any metal from the precursor by itself grows at this compound face's rates, though it would soon cover the face, so such growth may be false. As the precursor lands, a ligand already lets go of much of its hold on the metal, so its binding includes that, and its first barriers aren't those of the whole molecule. Whether a search finds such a form is partly chance, and can make similar precursors' binding differ by over 2 eV. The precursor's carbon has no sink in the model's main runs, so any that stays shuts the face, and limits the growth by assumption. A lack of deposition by the precursor alone, or a window's upper end, is therefore no sign that it's stable. In the other limit, if its carbon can also become graphite with no barrier, which may be too easy, the precursor alone first goes on depositing at 175 °C in rev-vdW-DF2. Only bare C atoms and chains become graphite, so any other fragments can jam the face, and delay that by over 100 K. Growth counts as self-limited at 500 to 575 °C in r²SCAN+rVV10; 500 °C in optB88-vdW, though it's unlimited at a lower temperature. Only thresholds tell the two apart, so it may still rise in step with the dose. Growth counts as self-limited at 350 °C in optB88-vdW, but may not be saturated, since at up to 100 K less the deposit rises steeply with a longer dose. Near or below the simulated amounts of Ni*, DFT's layers rebuild the face or react, so their saturation is unsure, and a real face may go on reacting.", "rev-vdW-DF2": 0.0, "r²SCAN+rVV10": 0.0, "optB88-vdW": 0.0, "RPBE": 0.0}, {"member": "Si2H6", "note": "At 50 °C in optB88-vdW; 50 °C in RPBE the deposit's ratio of Si to Ni is over an eighth off 1, so some or all of it is another silicide or the metal, though it counts as NiSi. Any metal from the precursor by itself grows at this compound face's rates, though it would soon cover the face, so such growth may be false. As the precursor lands, a ligand already lets go of much of its hold on the metal, so its binding includes that, and its first barriers aren't those of the whole molecule. Whether a search finds such a form is partly chance, and can make similar precursors' binding differ by over 2 eV. The precursor's carbon has no sink in the model's main runs, so any that stays shuts the face, and limits the growth by assumption. A lack of deposition by the precursor alone, or a window's upper end, is therefore no sign that it's stable. In the other limit, if its carbon can also become graphite with no barrier, which may be too easy, the precursor alone first goes on depositing at 175 °C in rev-vdW-DF2. Only bare C atoms and chains become graphite, so any other fragments can jam the face, and delay that by over 100 K. Growth counts as self-limited at 450 to 475 °C in RPBE, though it's unlimited at a lower temperature. Only thresholds tell the two apart, so it may still rise in step with the dose. At 75 °C in rev-vdW-DF2; 125 °C in r²SCAN+rVV10; 75 °C in optB88-vdW the cycles don't settle, but swing, and their mean is given. Such swings need the model's uniform layer, and may not be real. Near or below the simulated amounts of Ni*, DFT's layers rebuild the face or react, so their saturation is unsure, and a real face may go on reacting.", "rev-vdW-DF2": 0.0, "r²SCAN+rVV10": 0.0, "optB88-vdW": 25.0, "RPBE": 25.0}, {"member": "Si3H8", "note": "With shared crowding, 50 K. At 50 °C in RPBE the deposit's ratio of Si to Ni is over an eighth off 1, so some or all of it is another silicide or the metal, though it counts as NiSi. Any metal from the precursor by itself grows at this compound face's rates, though it would soon cover the face, so such growth may be false. As the precursor lands, a ligand already lets go of much of its hold on the metal, so its binding includes that, and its first barriers aren't those of the whole molecule. Whether a search finds such a form is partly chance, and can make similar precursors' binding differ by over 2 eV. The precursor's carbon has no sink in the model's main runs, so any that stays shuts the face, and limits the growth by assumption. A lack of deposition by the precursor alone, or a window's upper end, is therefore no sign that it's stable. In the other limit, if its carbon can also become graphite with no barrier, which may be too easy, the precursor alone first goes on depositing at 175 °C in rev-vdW-DF2. Only bare C atoms and chains become graphite, so any other fragments can jam the face, and delay that by over 100 K. Growth counts as self-limited at 450 to 475 °C in RPBE, though it's unlimited at a lower temperature. Only thresholds tell the two apart, so it may still rise in step with the dose. At 50 and 100 °C in rev-vdW-DF2; 75 °C in optB88-vdW the cycles don't settle, but swing, and their mean is given. Such swings need the model's uniform layer, and may not be real. Near or below the simulated amounts of Ni* and CH2CHCH2*, DFT's layers rebuild the face or react, so their saturation is unsure, and a real face may go on reacting.", "rev-vdW-DF2": 0.0, "r²SCAN+rVV10": 0.0, "optB88-vdW": 0.0, "RPBE": 50.0}, {"member": "SiCl4 and then H2", "note": "Any metal from the precursor by itself grows at this compound face's rates, though it would soon cover the face, so such growth may be false. As the precursor lands, a ligand already lets go of much of its hold on the metal, so its binding includes that, and its first barriers aren't those of the whole molecule. Whether a search finds such a form is partly chance, and can make similar precursors' binding differ by over 2 eV. The precursor's carbon has no sink in the model's main runs, so any that stays shuts the face, and limits the growth by assumption. A lack of deposition by the precursor alone, or a window's upper end, is therefore no sign that it's stable. In the other limit, if its carbon can also become graphite with no barrier, which may be too easy, the precursor alone first goes on depositing at 175 °C in rev-vdW-DF2. Only bare C atoms and chains become graphite, so any other fragments can jam the face, and delay that by over 100 K. Growth counts as self-limited at 500 to 575 °C in r²SCAN+rVV10; 500 °C in optB88-vdW, though it's unlimited at a lower temperature. Only thresholds tell the two apart, so it may still rise in step with the dose. Growth counts as self-limited at 350 °C in optB88-vdW, but may not be saturated, since at up to 100 K less the deposit rises steeply with a longer dose. Near or below the simulated amounts of Ni*, DFT's layers rebuild the face or react, so their saturation is unsure, and a real face may go on reacting.", "rev-vdW-DF2": 0.0, "r²SCAN+rVV10": 0.0, "optB88-vdW": 0.0, "RPBE": 0.0}, {"member": "SiH2Cl2", "note": "Any metal from the precursor by itself grows at this compound face's rates, though it would soon cover the face, so such growth may be false. As the precursor lands, a ligand already lets go of much of its hold on the metal, so its binding includes that, and its first barriers aren't those of the whole molecule. Whether a search finds such a form is partly chance, and can make similar precursors' binding differ by over 2 eV. The precursor's carbon has no sink in the model's main runs, so any that stays shuts the face, and limits the growth by assumption. A lack of deposition by the precursor alone, or a window's upper end, is therefore no sign that it's stable. In the other limit, if its carbon can also become graphite with no barrier, which may be too easy, the precursor alone first goes on depositing at 175 °C in rev-vdW-DF2. Only bare C atoms and chains become graphite, so any other fragments can jam the face, and delay that by over 100 K. Growth counts as self-limited at 300 to 325 and 425 to 475 °C in RPBE, though it's unlimited at a lower temperature. Only thresholds tell the two apart, so it may still rise in step with the dose. At 50 °C in rev-vdW-DF2, where no growth is given, Ni starts to deposit within 200 more cycles, though perhaps not as the pure film. A functional was run so long at one temperature at most, so growth may start late at others too. In rev-vdW-DF2 at 375 to 400 °C a dose converts or removes nearly all of the main solid in the one layer within reach, so with a deeper reach it might go on. Near or below the simulated amounts of Ni*, DFT's layers rebuild the face or react, so their saturation is unsure, and a real face may go on reacting.", "rev-vdW-DF2": 0.0, "r²SCAN+rVV10": 0.0, "optB88-vdW": 0.0, "RPBE": 0.0}, {"member": "SiH2I2", "note": "Any metal from the precursor by itself grows at this compound face's rates, though it would soon cover the face, so such growth may be false. As the precursor lands, a ligand already lets go of much of its hold on the metal, so its binding includes that, and its first barriers aren't those of the whole molecule. Whether a search finds such a form is partly chance, and can make similar precursors' binding differ by over 2 eV. The precursor's carbon has no sink in the model's main runs, so any that stays shuts the face, and limits the growth by assumption. A lack of deposition by the precursor alone, or a window's upper end, is therefore no sign that it's stable. In the other limit, if its carbon can also become graphite with no barrier, which may be too easy, the precursor alone first goes on depositing at 175 °C in rev-vdW-DF2. Only bare C atoms and chains become graphite, so any other fragments can jam the face, and delay that by over 100 K. Growth counts as self-limited at 450 to 475 °C in RPBE, though it's unlimited at a lower temperature. Only thresholds tell the two apart, so it may still rise in step with the dose. In rev-vdW-DF2 at 375 to 400 °C a dose converts or removes nearly all of the main solid in the one layer within reach, so with a deeper reach it might go on. Near or below the simulated amounts of Ni*, DFT's layers rebuild the face or react, so their saturation is unsure, and a real face may go on reacting.", "rev-vdW-DF2": 0.0, "r²SCAN+rVV10": 0.0, "optB88-vdW": 0.0, "RPBE": 0.0}, {"member": "SiH3CH3", "note": "Any metal from the precursor by itself grows at this compound face's rates, though it would soon cover the face, so such growth may be false. As the precursor lands, a ligand already lets go of much of its hold on the metal, so its binding includes that, and its first barriers aren't those of the whole molecule. Whether a search finds such a form is partly chance, and can make similar precursors' binding differ by over 2 eV. The precursor's carbon has no sink in the model's main runs, so any that stays shuts the face, and limits the growth by assumption. A lack of deposition by the precursor alone, or a window's upper end, is therefore no sign that it's stable. In the other limit, if its carbon can also become graphite with no barrier, which may be too easy, the precursor alone first goes on depositing at 175 °C in rev-vdW-DF2. Only bare C atoms and chains become graphite, so any other fragments can jam the face, and delay that by over 100 K. Growth counts as self-limited at 450 to 475 °C in optB88-vdW; 475 °C in RPBE, though it's unlimited at a lower temperature. Only thresholds tell the two apart, so it may still rise in step with the dose. Near or below the simulated amounts of Ni*, DFT's layers rebuild the face or react, so their saturation is unsure, and a real face may go on reacting.", "rev-vdW-DF2": 0.0, "r²SCAN+rVV10": 0.0, "optB88-vdW": 0.0, "RPBE": 0.0}, {"member": "SiH3Cl", "note": "With shared crowding, 25 K. At 75 °C in r²SCAN+rVV10 the deposit's ratio of Si to Ni is over an eighth off 1, so some or all of it is another silicide or the metal, though it counts as NiSi. Any metal from the precursor by itself grows at this compound face's rates, though it would soon cover the face, so such growth may be false. As the precursor lands, a ligand already lets go of much of its hold on the metal, so its binding includes that, and its first barriers aren't those of the whole molecule. Whether a search finds such a form is partly chance, and can make similar precursors' binding differ by over 2 eV. The precursor's carbon has no sink in the model's main runs, so any that stays shuts the face, and limits the growth by assumption. A lack of deposition by the precursor alone, or a window's upper end, is therefore no sign that it's stable. In the other limit, if its carbon can also become graphite with no barrier, which may be too easy, the precursor alone first goes on depositing at 175 °C in rev-vdW-DF2. Only bare C atoms and chains become graphite, so any other fragments can jam the face, and delay that by over 100 K. Growth counts as self-limited at 475 °C in RPBE, though it's unlimited at a lower temperature. Only thresholds tell the two apart, so it may still rise in step with the dose. At 50 °C in optB88-vdW the cycles don't settle, but swing, and their mean is given. Such swings need the model's uniform layer, and may not be real. In rev-vdW-DF2 at 75 °C a dose converts or removes nearly all of the main solid in the one layer within reach, so with a deeper reach it might go on. Near or below the simulated amounts of Ni*, DFT's layers rebuild the face or react, so their saturation is unsure, and a real face may go on reacting.", "rev-vdW-DF2": 0.0, "r²SCAN+rVV10": 25.0, "optB88-vdW": 25.0, "RPBE": 0.0}, {"member": "SiH3N(CH3)2", "note": "Any metal from the precursor by itself grows at this compound face's rates, though it would soon cover the face, so such growth may be false. As the precursor lands, a ligand already lets go of much of its hold on the metal, so its binding includes that, and its first barriers aren't those of the whole molecule. Whether a search finds such a form is partly chance, and can make similar precursors' binding differ by over 2 eV. The precursor's carbon has no sink in the model's main runs, so any that stays shuts the face, and limits the growth by assumption. A lack of deposition by the precursor alone, or a window's upper end, is therefore no sign that it's stable. In the other limit, if its carbon can also become graphite with no barrier, which may be too easy, the precursor alone first goes on depositing at 175 °C in rev-vdW-DF2. Only bare C atoms and chains become graphite, so any other fragments can jam the face, and delay that by over 100 K. Growth counts as self-limited at 450 to 475 °C in RPBE, though it's unlimited at a lower temperature. Only thresholds tell the two apart, so it may still rise in step with the dose. At 125 °C in r²SCAN+rVV10 the cycles don't settle, but swing, and their mean is given. Such swings need the model's uniform layer, and may not be real. Near or below the simulated amounts of Ni*, DFT's layers rebuild the face or react, so their saturation is unsure, and a real face may go on reacting.", "rev-vdW-DF2": 0.0, "r²SCAN+rVV10": 0.0, "optB88-vdW": 0.0, "RPBE": 25.0}, {"member": "SiH4", "note": "With shared crowding, 50 K. Any metal from the precursor by itself grows at this compound face's rates, though it would soon cover the face, so such growth may be false. As the precursor lands, a ligand already lets go of much of its hold on the metal, so its binding includes that, and its first barriers aren't those of the whole molecule. Whether a search finds such a form is partly chance, and can make similar precursors' binding differ by over 2 eV. The precursor's carbon has no sink in the model's main runs, so any that stays shuts the face, and limits the growth by assumption. A lack of deposition by the precursor alone, or a window's upper end, is therefore no sign that it's stable. In the other limit, if its carbon can also become graphite with no barrier, which may be too easy, the precursor alone first goes on depositing at 175 °C in rev-vdW-DF2. Only bare C atoms and chains become graphite, so any other fragments can jam the face, and delay that by over 100 K. Growth counts as self-limited at 475 °C in RPBE, though it's unlimited at a lower temperature. Only thresholds tell the two apart, so it may still rise in step with the dose. Near or below the simulated amounts of Ni*, DFT's layers rebuild the face or react, so their saturation is unsure, and a real face may go on reacting.", "rev-vdW-DF2": 0.0, "r²SCAN+rVV10": 0.0, "optB88-vdW": 25.0, "RPBE": 0.0}, {"member": "SiH4 and then H2", "note": "With shared crowding, 50 K. Any metal from the precursor by itself grows at this compound face's rates, though it would soon cover the face, so such growth may be false. As the precursor lands, a ligand already lets go of much of its hold on the metal, so its binding includes that, and its first barriers aren't those of the whole molecule. Whether a search finds such a form is partly chance, and can make similar precursors' binding differ by over 2 eV. The precursor's carbon has no sink in the model's main runs, so any that stays shuts the face, and limits the growth by assumption. A lack of deposition by the precursor alone, or a window's upper end, is therefore no sign that it's stable. In the other limit, if its carbon can also become graphite with no barrier, which may be too easy, the precursor alone first goes on depositing at 175 °C in rev-vdW-DF2. Only bare C atoms and chains become graphite, so any other fragments can jam the face, and delay that by over 100 K. Growth counts as self-limited at 550 to 575 °C in r²SCAN+rVV10; 475 °C in RPBE, though it's unlimited at a lower temperature. Only thresholds tell the two apart, so it may still rise in step with the dose. At 225 °C in optB88-vdW the cycles don't settle, but swing, and their mean is given. Such swings need the model's uniform layer, and may not be real. In rev-vdW-DF2 at 350 to 400 °C a dose converts or removes nearly all of the main solid in the one layer within reach, so with a deeper reach it might go on. Near or below the simulated amounts of Ni*, DFT's layers rebuild the face or react, so their saturation is unsure, and a real face may go on reacting.", "rev-vdW-DF2": 0.0, "r²SCAN+rVV10": 0.0, "optB88-vdW": 25.0, "RPBE": 0.0}, {"member": "SiHCl3 and then H2", "note": "Any metal from the precursor by itself grows at this compound face's rates, though it would soon cover the face, so such growth may be false. As the precursor lands, a ligand already lets go of much of its hold on the metal, so its binding includes that, and its first barriers aren't those of the whole molecule. Whether a search finds such a form is partly chance, and can make similar precursors' binding differ by over 2 eV. The precursor's carbon has no sink in the model's main runs, so any that stays shuts the face, and limits the growth by assumption. A lack of deposition by the precursor alone, or a window's upper end, is therefore no sign that it's stable. In the other limit, if its carbon can also become graphite with no barrier, which may be too easy, the precursor alone first goes on depositing at 175 °C in rev-vdW-DF2. Only bare C atoms and chains become graphite, so any other fragments can jam the face, and delay that by over 100 K. NiCl2 leaves as fast as its vapour pressure in the model allows at 425 °C in r²SCAN+rVV10. That rate is an upper bound, and the pressure can be several powers of ten off, so any etching, onset or end of growth there is unsure. Growth counts as self-limited at 500 °C in rev-vdW-DF2; 500 °C in optB88-vdW, though it's unlimited at a lower temperature. Only thresholds tell the two apart, so it may still rise in step with the dose. Growth counts as self-limited at 350 °C in optB88-vdW, but may not be saturated, since at up to 100 K less the deposit rises steeply with a longer dose. Near or below the simulated amounts of Ni*, DFT's layers rebuild the face or react, so their saturation is unsure, and a real face may go on reacting.", "rev-vdW-DF2": 0.0, "r²SCAN+rVV10": 0.0, "optB88-vdW": 0.0, "RPBE": 0.0}], "agreement": {"margin": 25.0, "all methods but RPBE": {"on_each_member's_sign": {"agree": 0, "disagree": 0, "too_close_to_tell": 12}, "on_each_pair's_order": {"agree": 0, "disagree": 0, "too_close_to_tell": 66}}, "all methods": {"on_each_member's_sign": {"agree": 0, "disagree": 0, "too_close_to_tell": 12}, "on_each_pair's_order": {"agree": 0, "disagree": 0, "too_close_to_tell": 66}}, "r²SCAN+rVV10 against rev-vdW-DF2": {"on_each_member's_sign": {"agree": 0, "disagree": 0, "too_close_to_tell": 12}, "on_each_pair's_order": {"agree": 0, "disagree": 0, "too_close_to_tell": 66}, "mean_difference": 2.08, "mean_absolute_difference_as_percent_of_the_mean_size": null, "mean_absolute_difference_in_changes_between_members_as_percent_of_their_mean_size": null}, "optB88-vdW against rev-vdW-DF2": {"on_each_member's_sign": {"agree": 0, "disagree": 0, "too_close_to_tell": 12}, "on_each_pair's_order": {"agree": 0, "disagree": 0, "too_close_to_tell": 66}, "mean_difference": 8.33, "mean_absolute_difference_as_percent_of_the_mean_size": null, "mean_absolute_difference_in_changes_between_members_as_percent_of_their_mean_size": null}, "RPBE against rev-vdW-DF2": {"on_each_member's_sign": {"agree": 0, "disagree": 0, "too_close_to_tell": 12}, "on_each_pair's_order": {"agree": 0, "disagree": 0, "too_close_to_tell": 66}, "mean_difference": 8.33, "mean_absolute_difference_as_percent_of_the_mean_size": null, "mean_absolute_difference_in_changes_between_members_as_percent_of_their_mean_size": null}}}]}